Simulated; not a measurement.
{"formula": "Rb2SnW3O12", "space_group": "C2", "property": "effective masses", "method": {"name": "r²SCAN without spin–orbit coupling or phonons, as the bare bands' conductivity masses, averaged over each edge's carriers at 300 K", "program": "The DFT code and BoltzTraP2 26.3.1"}, "notes": ["A carrier's mass is the harmonic mean over directions.", "The distance to the next band is the least at one k-point, among the states within 0.1 eV of the edge.", "Spin–orbit coupling on its heavy atoms can change the masses markedly.", "Values are capped at 50 mₑ. A heavier mass is only rough, and the interpolation's noise can make it far too light.", "Coordinates of k are in the reciprocal axes of the conventional cell.", "The remaining notes are on the crystal's structure and ground state.", "In a wide-gap oxide of Ti, V, Nb, Ta, Mo or W, the gap in r²SCAN is typically 0 to 15% below the measured edge of absorption, by our tests."], "caution": "Some of these results are doubtful; see the notes after them.", "values": {"electron_mass_mₑ": 3.8, "electron_masses_by_direction_mₑ": {"along b": 2.5, "at 20° from the normal to the ab plane": 2.5, "along [10−1]": "over 50"}, "electron_density_of_states_mass_mₑ": 6.5, "effective_density_of_conduction_states_at_300_K_per_cm3": 4.1e+20, "conduction_bottom_at": "zone-boundary point k = (1, 0, 0)", "distance_to_the_next_conduction_band_eV": 0.49, "hole_mass_mₑ": 5.8, "hole_masses_by_direction_mₑ": {"at 5° from [10−1]": 3.9, "at 25° from the normal to the ab plane": 7.4, "along b": 8.3}, "hole_density_of_states_mass_mₑ": 12, "effective_density_of_valence_states_at_300_K_per_cm3": 1.1e+21, "valence_top_at": "near k = (0.82, 0.21, −0.21)", "distance_to_the_next_valence_band_eV": 0.01}, "structure": {"cell": {"a": 12.47, "b": 7.462, "c": 7.269, "beta": 124.11}, "sites": [["Rb", "4c", 0.1359, 0, 0.382], ["Sn", "2a", 0, 0.4358, 0], ["W", "2b", 0, 0.4799, 0.5], ["W", "4c", 0.2484, 0.2257, 0.9803], ["O", "4c", 0.0671, 0.4354, 0.3297], ["O", "4c", 0.1231, 0.6362, 0.6906], ["O", "4c", 0.1273, 0.2683, 0.6896], ["O", "4c", 0.1306, 0.6317, 0.0653], ["O", "4c", 0.1324, 0.2407, 0.0671], ["O", "4c", 0.1876, 0.948, 0.9395]], "relaxed_in": "r²SCAN", "starting_structure": "a guess, made by putting other elements into another crystal's structure, and relaxing or resizing it with learned potentials"}, "ground_state": {"method": "r²SCAN", "program": "dft", "energy_above_hull_meV_per_atom": 0, "magnetic_order": "none"}, "notes_on_the_results": {"notes": ["Electrons, whose edge lies at the zone-boundary point k = (1, 0, 0): 2.50 mₑ along b, 2.55 at 20° from the normal to the ab plane and 160 along [10−1], with a harmonic mean of 3.76. Their density-of-states mass, with all bands and valleys, is 6.46 mₑ. At the edge's own wavevector, the next band lies 0.67 eV higher. Among the states within 0.1 eV of the edge, that vertical distance falls to about 0.49 eV."], "on_the_method": {"known_error": "We have no test on bands as narrow as its electrons' and holes', whose masses depend strongly on the functional, and whose real carriers often hop as small polarons."}}, "run_times": {"this_property": ["r²SCAN single point with band energies, 5 runs (18 atoms, 36 k-points): from 13 s (bands at 57 k-points) to 48 s (bands at 320 k-points) on 16 vCPUs, summing to 2.6 min.", "r²SCAN single point with band energies (18 atoms, 36 k-points, bands at 1 k-point): 16 s on 4 vCPUs (Intel Xeon).", "BoltzTraP2, band interpolation and Boltzmann transport (18 atoms, 7 bands, 583 irreducible k-points): 6 s on 4 vCPUs (AMD EPYC).", "Together these used 43 vCPU-minutes."]}}